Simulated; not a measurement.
{"material": "I4/mmm Pt₂Si(112) on P-4m2 InGaSb₂(100) [zincblende (110)]", "family": "metals on semiconductors and insulators", "design": {"substrate": "InGaSb2", "film": "Pt2Si", "fit": 1}, "method": "One abrupt interface between two stoichiometric slabs in vacuum, at 0 K, with the film strained to the substrate. Indices are on the axes of each space group's standard setting. Each crystal was relaxed beforehand in r²SCAN+rVV10 in VASP. The learned potential PET-MAD ranked its faces and endings, and with D3 chose the arrangement, and but for magnetic metals and some other magnets set the film's thinning and inner displacements and each slab's far face, which DFT holds as they are. r²SCAN+rVV10 in our DFT code (PAW, 480 eV, dipole correction) relaxed up to 6 Å on each side of the interface, and the same atoms of each slab alone, for up to three pairs of endings. The values are those of the pair with the highest work of separation less the cost of its two cuts, which is the potential's less what the bare slabs gain in DFT. Band edges are those of the unstrained bulk crystals in HSE06, plus any spin–orbit shift from r²SCAN in VASP, lined up by the atoms' potentials in each slab's middle, and followed to the interface along any field there.", "check_against_measurements": {"summary": "The barriers were compared with published measurements on 249 pairs, whatever face was measured and with a pair's two barriers related by its measured gap, and were 0.45 eV off for electrons and 0.53 for holes (root mean square), with the largest misses on wide gaps. Their differences between two substrates under one metal beat predicting none, though for electrons only narrowly without the gaps of over 5 eV, but those between two metals on one substrate didn't: they were 0.44 eV off against 0.38, though 70% of those measured at 0.2 eV or more had the right sign. The works were compared with those of 62 pairs, mostly from liquid drops on ceramics or glass and then raised by 28% (the median by which the solid metals' calculated surface energies exceed their liquids' measured surface tensions), and were 0.76 J/m² too high on average, most of all on nitrides, SiC and diamond, and their differences were worse than predicting none (1.04 against 0.54 J/m²). The dipole is unchecked. Where two metals' barriers were calculated to differ by 0.65 eV or more, the measured difference was typically a third of that, so a ranking of metals is the calculation's, and may not hold in real contacts. The 25 electron barriers that were calculated at 0.6 eV or less, with 1.5 eV or more for holes, were 0.5 eV too low on average. About a fifth of the library was added after this comparison: most of its magnets, ordered alloys and semimetals, every crystal of over 24 atoms, and those with Pr, Nd or a noble gas. Eleven electron barriers with those metals, seven of them Cr's, were then 0.77 eV off, or 0.43 without Cr on BN, which was 2.2 eV too low. Three more were stopped unfinished.", "properties": {"electron barrier": {"bar": "missed, with an error in a change of substrate of 0.63 eV, against a bar of 0.40 and 1.31 for predicting no change", "least_change_taken_as_resolved": "0.65 eV"}, "hole barrier": {"bar": "missed, with an error in a change of substrate of 0.80 eV, against a bar of 0.40 and 1.71 for predicting no change", "least_change_taken_as_resolved": "0.8 eV"}}, "failed": {"a barrier's change between two metals on one substrate": "an error of 0.44 eV, against a bar of 0.40 and 0.38 for predicting no change", "work of separation": "an error in a change of 1.04 J/m², against a bar of 0.45 and 0.54 for predicting no change"}}, "known_limit": "Against measurements of liquid metals on crystals with a gap, this method's works of separation did worse than predicting no change. They are those of ideal, clean faces, and can be many times the measured ones, above all on diamond, SiC and nitrides.", "warnings": ["Under this face, InGaSb₂'s ordered cell has planes with unlike shares of In and Ga, where a random alloy's are alike. So its bare levels and the values belong to this ordering and ending, and needn't be the alloy's.", "InGaSb₂ is a small ordered cell, which stands for a crystal whose mixed atoms are usually disordered. Its gap and band edges may differ from a random one's by a few tenths of an eV.", "Nothing tests how far the two crystals would react in time, or whether this interface could be grown. Other faces, endings or oxygen contents can give very different values."], "caution": "Some of these results are doubtful; see the notes after them.", "substrate": {"formula": "InGaSb2", "space_group": "P-4m2", "lattice_lengths_A": [4.445, 4.445, 6.388], "face": "(100)", "cells_in_the_ending": 1, "outer_planes_before_relaxing": "InSb, GaSb at 2.2 Å", "on_the_relaxed_bare_face": "each element's outermost atom lies at a depth of 0.0 Å for Sb, 0.7 Å for In and 2.4 Å for Ga", "hse06_gap_eV": 0.11, "r2scan_rvv10_gap_without_spin_orbit_coupling_eV": 0.06, "spin_orbit_coupling_included": true, "bare_ionisation_energy_eV": 4.44, "bare_electron_affinity_eV": 4.33}, "film": {"formula": "Pt2Si", "space_group": "I4/mmm", "lattice_lengths_A": [3.938, 3.938, 5.954], "face": "(112)", "cells_in_the_ending": 1, "outer_planes_before_relaxing": "Pt₂Si, Pt₂Si at 2.0 Å", "on_the_relaxed_bare_face": "each element's outermost atom lies at a depth of 0.0 Å for Si and 0.1 Å for Pt", "note": "The lattice lengths are the unstrained crystal's, and the bare levels the strained film's.", "bare_work_function_eV": 5.41}, "fit": "4 cells of Pt₂Si(112) on 3 of InGaSb₂(100), with [11-1] along [011], in 85.2 Å² and 132 atoms; the film is strained by −1.5% and −4.7% in the plane and +3.5% along its normal", "values": {"electron_barrier_eV": -0.18, "hole_barrier_eV": 0.29, "work_of_separation_J_per_m2": 1.61, "shortest_distance_across_A": 2.61, "interface_dipole_eV": 1.26}, "standard_errors": {"electron_barrier_eV": 0.2, "hole_barrier_eV": 0.2, "interface_dipole_eV": 0.2}, "definitions": {"electron_barrier_eV": "The substrate's conduction edge less the Fermi level.", "hole_barrier_eV": "The Fermi level less the substrate's valence edge.", "work_of_separation_J_per_m2": "The energy to part the interface into two relaxed slabs, with the film still strained.", "shortest_distance_across_A": "The shortest distance between an atom of the substrate and one of the film.", "interface_dipole_eV": "How far joining raises the film's levels against the substrate's, from where a common vacuum level puts them.", "standard_errors": "Rough allowances for tied endings, a field in a slab, charge in r²SCAN's bands or a semimetal's gap on the k-mesh. They aren't statistical, and leave out the method's own error."}, "search": ["the learned potential PET-MAD, with D3's dispersion, relaxed 32 placings of 2 pairs of endings, and has a work of separation of 1.77 J/m² for this one", "InGaSb₂ ends, before relaxing and in one cell of its face, in InSb, GaSb at 2.2 Å", "Pt₂Si ends, before relaxing and in one cell of its face, in Pt₂Si, Pt₂Si at 2.0 Å", "InGaSb₂'s indices are on its ordered cell's axes, and its (100) is the (110) face of its parent zincblende"], "other_endings": ["in the same DFT with InGaSb₂ ending in GaSb, InSb at 2.2 Å, which ranks 0.14 J/m² behind: electron barrier 0.04 eV, hole barrier 0.08 eV, dipole +0.90 eV and work of separation 1.47 J/m², with a bare ionisation energy of 4.59 eV for InGaSb₂ and Pt–Ga nearest across (its joined cell's furthest atom, of Ga, moved 1.07 Å; less sure, for charge in r²SCAN's own bands)"], "bonding": "shortest distance across 2.61 Å (Pt–In, the film's atom first); contacts within 1.17 times their covalent radii and 0.7 Å of both atoms' shortest: Pt–In 9.4 per nm² at 2.61–2.82 Å, Pt–Sb 9.4 per nm² at 2.62–3.13 Å", "structure": {"cell_A": [[4.445, 6.388, 0.0], [-8.889, 6.388, 0.0], [0.0, 0.0, 48.0]], "symbols": "Ga Sb In Sb Ga Sb In Sb Ga Sb In Sb Ga Sb In Sb Ga Sb In Sb Ga Sb In Sb Ga Sb In Sb Ga Sb In Sb Ga Sb In Sb Ga Sb In Sb Ga Sb In Sb Ga Sb In Sb Ga Sb In Sb Ga Sb In Sb Ga Sb In Sb Pt Pt Si Pt Pt Si Pt Pt Si Pt Pt Si Pt Pt Si Pt Pt Si Pt Pt Si Pt Pt Si Pt Pt Si Pt Pt Si Pt Pt Si Pt Pt Si Pt Pt Si Pt Pt Si Pt Pt Si Pt Pt Si Pt Pt Si Pt Pt Si Pt Pt Si Pt Pt Si Pt Pt Si Pt Pt Si Pt Pt Si Pt Pt Si", "substrate_atoms": 60, "positions_from_the_learned_potential_A": [[-2.23, 9.15, 8.29], [-4.45, 7.95, 7.43], [-4.44, 6.47, 9.86], [-2.22, 11.12, 10.02], [-2.22, 9.58, 12.19], [-4.44, 8.1, 12.19], [-4.44, 6.39, 14.41], [-2.22, 11.07, 14.41], [-2.22, 9.58, 16.63], [-4.44, 8.1, 16.63], [-4.44, 6.39, 18.86], [-2.22, 11.07, 18.86], [-2.22, 9.58, 21.08], [-4.44, 8.1, 21.08], [-4.45, 6.27, 23.19], [-2.32, 11.11, 23.22], [-2.29, 9.37, 25.18], [-4.55, 8.02, 25.35], [-4.85, 6.38, 27.56], [-2.23, 10.62, 27.49], [-6.67, 9.15, 8.29], [-0.0, 1.56, 7.43], [0.0, 0.08, 9.86], [2.22, 4.74, 10.02], [2.22, 3.19, 12.19], [0.0, 1.71, 12.19], [0.0, 0.0, 14.41], [2.22, 4.68, 14.41], [2.22, 3.19, 16.63], [0.0, 1.71, 16.63], [0.0, 0.0, 18.86], [2.22, 4.68, 18.86], [2.22, 3.19, 21.08], [0.0, 1.71, 21.08], [-0.06, 0.1, 23.4], [2.24, 4.66, 23.37], [2.18, 3.17, 25.59], [-0.04, 1.7, 25.76], [-8.43, 6.95, 28.36], [2.58, 3.73, 28.37], [-2.23, 2.76, 8.29], [-0.0, 7.95, 7.43], [0.0, 6.47, 9.86], [-2.22, 4.74, 10.02], [-2.22, 3.19, 12.19], [-0.0, 8.1, 12.19], [-0.0, 6.39, 14.41], [-2.22, 4.68, 14.41], [-2.22, 3.19, 16.63], [-0.0, 8.1, 16.63], [-0.0, 6.39, 18.86], [-2.22, 4.68, 18.86], [-2.22, 3.19, 21.08], [-0.0, 8.1, 21.08], [0.05, 6.37, 23.27], [-2.17, 4.68, 23.3], [-2.17, 3.37, 25.64], [0.1, 8.23, 25.36], [-0.67, 7.5, 27.9], [-2.24, 5.15, 27.7], [1.81, 4.53, 40.49], [-4.85, 9.34, 40.5], [-4.86, 11.73, 40.57], [-3.78, 10.91, 38.42], [2.91, 6.12, 38.42], [0.68, 5.32, 38.51], [1.74, 4.49, 36.36], [-4.89, 9.27, 36.36], [-4.91, 11.67, 36.37], [-3.84, 10.86, 34.29], [2.89, 6.06, 34.28], [0.65, 5.26, 34.3], [1.75, 4.47, 32.24], [-4.9, 9.26, 32.19], [-4.88, 11.62, 31.93], [-3.9, 10.74, 29.57], [2.83, 6.0, 29.9], [0.55, 5.24, 30.26], [-2.64, 7.73, 40.49], [-0.4, 6.14, 40.5], [-0.41, 8.53, 40.57], [0.66, 7.72, 38.42], [-1.53, 9.31, 38.42], [-3.77, 8.51, 38.51], [-2.7, 7.69, 36.36], [-0.44, 6.08, 36.36], [-0.46, 8.48, 36.37], [0.62, 7.67, 34.3], [-1.57, 9.25, 34.29], [-3.81, 8.47, 34.28], [-2.72, 7.65, 32.23], [-0.5, 6.04, 32.29], [-0.52, 8.47, 32.07], [0.62, 7.61, 30.14], [-1.6, 9.27, 29.82], [-3.79, 8.39, 30.23], [-0.41, 1.34, 40.49], [-7.07, 6.14, 40.5], [-7.08, 8.53, 40.57], [-6.01, 7.72, 38.42], [0.69, 2.92, 38.42], [-1.55, 2.13, 38.51], [-0.48, 1.3, 36.36], [-7.11, 6.08, 36.36], [-7.13, 8.48, 36.37], [-6.04, 7.69, 34.31], [0.66, 2.86, 34.28], [-1.58, 2.06, 34.28], [-0.51, 1.25, 32.18], [-7.16, 6.1, 32.32], [-7.13, 8.46, 32.08], [-6.05, 7.66, 29.73], [0.62, 2.83, 30.01], [-1.64, 2.04, 30.17], [-4.86, 4.53, 40.49], [-2.63, 2.95, 40.5], [-2.63, 5.34, 40.57], [-1.56, 4.53, 38.42], [-3.75, 6.12, 38.42], [-5.99, 5.32, 38.51], [-4.93, 4.49, 36.36], [-2.66, 2.88, 36.36], [-2.68, 5.28, 36.37], [-1.61, 4.46, 34.3], [-3.79, 6.06, 34.3], [-6.04, 5.27, 34.32], [-4.99, 4.44, 32.24], [-2.72, 2.85, 32.25], [-2.74, 5.24, 32.15], [-1.66, 4.39, 30.11], [-3.88, 6.01, 30.09], [-6.18, 5.3, 30.35]], "relaxed_positions_A": [[-2.23, 9.15, 8.29], [-4.45, 7.95, 7.43], [-4.44, 6.47, 9.86], [-2.22, 11.12, 10.02], [-2.22, 9.58, 12.19], [-4.44, 8.1, 12.19], [-4.44, 6.39, 14.41], [-2.22, 11.07, 14.41], [-2.22, 9.58, 16.63], [-4.44, 8.1, 16.63], [-4.44, 6.39, 18.86], [-2.22, 11.07, 18.86], [-2.22, 9.58, 21.08], [-4.44, 8.1, 21.08], [-4.45, 6.28, 23.21], [-2.3, 11.09, 23.23], [-2.24, 9.31, 25.16], [-4.55, 8.03, 25.36], [-4.82, 6.36, 27.55], [-2.15, 10.58, 27.44], [-6.67, 9.15, 8.29], [-0.0, 1.56, 7.43], [0.0, 0.08, 9.86], [2.22, 4.74, 10.02], [2.22, 3.19, 12.19], [0.0, 1.71, 12.19], [0.0, 0.0, 14.41], [2.22, 4.68, 14.41], [2.22, 3.19, 16.63], [0.0, 1.71, 16.63], [0.0, 0.0, 18.86], [2.22, 4.68, 18.86], [2.22, 3.19, 21.08], [0.0, 1.71, 21.08], [-0.03, 0.09, 23.4], [2.25, 4.68, 23.34], [2.19, 3.22, 25.58], [-0.01, 1.7, 25.76], [-8.42, 6.98, 28.36], [2.54, 3.81, 28.31], [-2.23, 2.76, 8.29], [-0.0, 7.95, 7.43], [0.0, 6.47, 9.86], [-2.22, 4.74, 10.02], [-2.22, 3.19, 12.19], [0.0, 8.1, 12.19], [0.0, 6.39, 14.41], [-2.22, 4.68, 14.41], [-2.22, 3.19, 16.63], [0.0, 8.1, 16.63], [0.0, 6.39, 18.86], [-2.22, 4.68, 18.86], [-2.22, 3.19, 21.08], [0.0, 8.1, 21.08], [0.05, 6.37, 23.27], [-2.17, 4.68, 23.3], [-2.14, 3.37, 25.63], [0.15, 8.17, 25.41], [-0.72, 7.52, 27.96], [-2.25, 5.16, 27.66], [1.79, 4.5, 40.5], [-4.87, 9.31, 40.51], [-4.87, 11.7, 40.58], [-3.8, 10.89, 38.43], [2.9, 6.09, 38.43], [0.66, 5.29, 38.52], [1.72, 4.46, 36.37], [-4.91, 9.24, 36.37], [-4.93, 11.64, 36.38], [-3.86, 10.84, 34.3], [2.88, 6.05, 34.28], [0.65, 5.24, 34.3], [1.77, 4.49, 32.22], [-4.93, 9.24, 32.2], [-4.8, 11.56, 31.81], [-3.92, 10.76, 29.39], [2.83, 6.04, 29.93], [0.54, 5.28, 30.26], [-2.66, 7.7, 40.5], [-0.42, 6.11, 40.51], [-0.43, 8.51, 40.58], [0.64, 7.69, 38.43], [-1.55, 9.28, 38.43], [-3.79, 8.48, 38.52], [-2.72, 7.66, 36.37], [-0.46, 6.05, 36.37], [-0.48, 8.45, 36.38], [0.6, 7.65, 34.3], [-1.58, 9.24, 34.29], [-3.83, 8.46, 34.28], [-2.72, 7.67, 32.23], [-0.51, 6.04, 32.29], [-0.53, 8.48, 32.11], [0.63, 7.64, 30.18], [-1.59, 9.34, 29.88], [-3.78, 8.45, 30.21], [-0.43, 1.31, 40.5], [-7.09, 6.11, 40.51], [-7.1, 8.51, 40.58], [-6.02, 7.69, 38.43], [0.67, 2.9, 38.43], [-1.57, 2.1, 38.52], [-0.5, 1.27, 36.37], [-7.13, 6.05, 36.37], [-7.15, 8.45, 36.38], [-6.04, 7.68, 34.34], [0.65, 2.84, 34.25], [-1.59, 2.04, 34.28], [-0.54, 1.23, 32.18], [-7.2, 6.12, 32.38], [-7.16, 8.47, 32.1], [-6.02, 7.74, 29.63], [0.63, 2.85, 30.04], [-1.63, 2.08, 30.16], [-4.88, 4.5, 40.5], [-2.64, 2.92, 40.51], [-2.65, 5.31, 40.58], [-1.58, 4.5, 38.43], [-3.77, 6.09, 38.43], [-6.01, 5.29, 38.52], [-4.94, 4.46, 36.37], [-2.68, 2.86, 36.37], [-2.7, 5.25, 36.38], [-1.61, 4.45, 34.31], [-3.8, 6.05, 34.28], [-6.05, 5.26, 34.32], [-5.01, 4.46, 32.23], [-2.72, 2.86, 32.27], [-2.75, 5.26, 32.16], [-1.67, 4.44, 30.1], [-3.92, 6.06, 30.14], [-6.29, 5.4, 30.36]], "largest_force_eV_per_A": 0.064}, "notes_on_the_results": {"warnings": ["r²SCAN inverts InGaSb₂'s bands, at least with spin–orbit coupling, so its shifts are those of its p and s levels at Γ, which were told apart once beforehand. Its edges are less sure for that.", "The Fermi level has reached r²SCAN's own conduction band, whose carriers hold it back, so the barriers are less sure. The edges are read just behind the relaxed atoms.", "A negative barrier's size isn't reliable, since the edges were corrected after the charge had settled, and the k-mesh misses the band's extremum. It means that there is little or no barrier, and that the other is about the gap.", "The joined cell has rearranged, moving an atom of In in InGaSb₂ by 1.4 Å, and another search could end elsewhere.", "The crystals have begun to react or mix, and the values include that. These atoms have lost at least half of their shortest bonds to their own crystal, and are bonded to the other: 1 Sb of InGaSb₂ (from In to Pt)."]}, "run_times": ["structure search with the learned potential PET-MAD and D3 (132 atoms): 277 s on 16 vCPUs (AMD EPYC).", "r²SCAN+rVV10 potentials and edges of a bulk crystal in our DFT code (4 atoms): 4 s on 16 vCPUs (AMD EPYC).", "HSE06 band edges of a bulk crystal in our DFT code (4 atoms): 6 s on 16 vCPUs (AMD EPYC).", "r²SCAN+rVV10 relaxation of a slab in our DFT code, 5 runs (60 to 132 atoms): 74 to 390 s each on 16 vCPUs (AMD EPYC, Intel Xeon).", "r²SCAN+rVV10 single point of a slab in our DFT code, 5 runs (60 to 132 atoms): 78 to 411 s each on 16 vCPUs (AMD EPYC)."]}